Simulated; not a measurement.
{"title": "Ordered monolayers of R–SH (R = 11-aminoundecyl) on bare α-Al₂O₃(0001)", "method": "Plane-wave PAW DFT in VASP 6.6.1, at 0 K with no vibrations. rev-vdW-DF2 relaxed the structures, and r²SCAN+rVV10, optB88-vdW and BEEF-vdW are single points on those. The three vdW-DFs use VASP's recommended PAW datasets at 500 eV, and r²SCAN+rVV10 harder ones at 600 eV. The single points have real-space projectors, a dipole correction and on a metal a finer mesh of k-points than the relaxations. Smearing is Gaussian, of 0.15 eV on a metal and otherwise 0.03, and energies are extrapolated to none. At each density, rigid molecules with extended chains were packed from random starts, the learned potential PET-MAD-S with D3 relaxed and varied the best of those, and DFT relaxed the lowest few. The free molecule is the lowest of up to four conformers, with its chain extended. A second search on the potential began from the lowest arrangements of the heads and their protons that it had found with ethyl tails.", "known_errors": "This kind of calculation missed our marks against measured monolayers, each of which was compared at its measured density, or else at the one with the lowest energy per molecule. For 33 layers the change of work function was off by 0.5 to 0.6 eV (69 to 87%, by the functional), mostly too negative, which is about as poor as guessing one value. Only 8 of those were measured from a clean face, and there rev-vdW-DF2 was off by 0.4 eV (56%). The tilts of 22 were off by 23° (109%), mostly too large. The thicknesses of 13 were off by 18%, and the densities of 18 by 19%, both mostly too small. The energies are unchecked. A second, harder search of 55 random layers found a packing over 0.1 eV lower for 3 of them, by up to 0.3 eV (16%). It moved their changes of work function, which depend strongly on the packing, by about 0.14 eV (12%) on average, and by up to 1.6 eV. Finer k-points moved 16 layers' energies by at most 0.02 eV (0.3% on average). The layer is a perfect crystal with at most three molecules in its cell, on a flat face. So small a cell can space the heads unevenly, which overstates a layer's crowding. A real layer has disordered chains, domains and pinholes, and may rebuild the face, as thiolates do on Cu, Ag and Au by binding adatoms. The search started from the stated form of the head, with acidic protons free to move, so another form may be lower. No barrier to forming the layer, or to its falling apart, was calculated. The energies leave out the entropy that a gas loses on binding, and any solvent, so they don't by themselves say which density forms. ", "face": {"name": "bare α-Al₂O₃(0001)", "made": "The slab was cut from the bulk crystal, with 4 Al–O₃–Al layers, of which the lowest is held. Its back is bare and relaxed. It keeps the lattice constants of r²SCAN+rVV10, and was relaxed again in each layer's own cell."}, "molecule": {"formula": "C₁₁H₂₅NS", "smiles": "SCCCCCCCCCCCN", "R": "11-aminoundecyl"}, "equation": "R–SH → RS* + H*", "notation": "* marks what is on the face, and a negative energy is downhill from the clean face and the gas. The H* is on one of the face's anions. A tilt is from the face's normal, and the thickness runs from the clean face's highest atom to each molecule's highest, both other than H, and is averaged over the cell's molecules. The change of work function is that of the vacuum level over the face, against that under the slab. It leaves out band bending.", "layers": [{"molecules_per_nm²": 5.11, "area_per_molecule_Å²": 19.6, "molecules_in_the_cell": 1, "k_points": "4×4", "energy_of_the_equation_per_molecule_eV": {"rev-vdW-DF2": -2.33, "r²SCAN+rVV10": -2.42, "optB88-vdW": -2.81, "BEEF-vdW": -1.81}, "energy_per_area_in_rev-vdW-DF2_eV_per_nm²": -11.9, "change_of_work_function_eV": {"rev-vdW-DF2": 0.14, "r²SCAN+rVV10": 0.26, "optB88-vdW": 0.16, "BEEF-vdW": 0.29}, "tilt_of_each_tail_degrees": [31], "thickness_Å": 15.6, "gauche_bonds_within_the_cell's_tails": 0, "each_molecule's_bonds_to_the_face_Å": ["S–Al 2.21"], "packings_relaxed_with_the_potential": 159, "DFT's_other_packings_above_it_eV_per_molecule": [0.0, 0.04]}, {"molecules_per_nm²": 3.41, "area_per_molecule_Å²": 29.3, "molecules_in_the_cell": 2, "k_points": "2×4", "energy_of_the_equation_per_molecule_eV": {"rev-vdW-DF2": -2.33, "r²SCAN+rVV10": -2.44, "optB88-vdW": -2.79, "BEEF-vdW": -1.98}, "energy_per_area_in_rev-vdW-DF2_eV_per_nm²": -7.9, "change_of_work_function_eV": {"rev-vdW-DF2": 1.31, "r²SCAN+rVV10": 1.44, "optB88-vdW": 1.33, "BEEF-vdW": 1.41}, "tilt_of_each_tail_degrees": [54, 54], "thickness_Å": 11.6, "gauche_bonds_within_the_cell's_tails": 0, "each_molecule's_bonds_to_the_face_Å": ["S–Al 2.20", "S–Al 2.21"], "packings_relaxed_with_the_potential": 469, "DFT's_other_packings_above_it_eV_per_molecule": [0.03, 0.08, 0.1]}, {"molecules_per_nm²": 2.56, "area_per_molecule_Å²": 39.1, "molecules_in_the_cell": 1, "k_points": "2×4", "energy_of_the_equation_per_molecule_eV": {"rev-vdW-DF2": -2.33, "r²SCAN+rVV10": -2.41, "optB88-vdW": -2.78, "BEEF-vdW": -1.98}, "energy_per_area_in_rev-vdW-DF2_eV_per_nm²": -5.9, "change_of_work_function_eV": {"rev-vdW-DF2": -0.22, "r²SCAN+rVV10": -0.13, "optB88-vdW": -0.2, "BEEF-vdW": -0.12}, "tilt_of_each_tail_degrees": [63], "thickness_Å": 8.8, "gauche_bonds_within_the_cell's_tails": 0, "each_molecule's_bonds_to_the_face_Å": ["S–Al 2.21"], "packings_relaxed_with_the_potential": 203, "DFT's_other_packings_above_it_eV_per_molecule": [0.17, 0.28]}], "between_the_densities": {"molecules_per_nm²_with_the_lowest_energy_per_molecule": {"rev-vdW-DF2": 3.41, "r²SCAN+rVV10": 3.41, "optB88-vdW": 5.11, "BEEF-vdW": 3.41}, "one_density_is_within_0.05_eV_of_the_lowest_in_every_method": true, "energy_of_each_added_molecule_eV": {"from 2.56 to 3.41 per nm²": {"rev-vdW-DF2": -2.3, "r²SCAN+rVV10": -2.5, "optB88-vdW": -2.8, "BEEF-vdW": -2.0}, "from 3.41 to 5.11 per nm²": {"rev-vdW-DF2": -2.3, "r²SCAN+rVV10": -2.4, "optB88-vdW": -2.8, "BEEF-vdW": -1.5}}, "note": "An added molecule's energy is a small difference between two layers, which magnifies their errors several times."}, "structure_of_one_layer": {"molecules_per_nm²": 5.11, "cell_Å": [[4.491, -1.556, 0.0], [-0.898, 4.668, 0.0], [0.0, 0.0, 42.0]], "atoms_Å": ["Al 0.00 0.00 1.00 held", "O 2.92 -0.97 1.14 held", "O 3.87 1.45 1.14 held", "O 1.30 1.07 1.14 held", "Al 0.90 2.59 2.00 held", "Al 2.69 0.52 2.30", "O 0.61 4.04 3.29", "O -0.22 1.62 3.30", "O 2.30 2.11 3.31", "Al 0.01 0.00 4.18", "Al 0.89 2.59 4.64", "O -0.61 3.25 5.52", "O 1.10 0.93 5.51", "O 2.17 3.62 5.49", "Al 2.71 0.56 6.44", "Al -0.09 0.00 6.78", "O 2.37 1.99 7.60", "O 1.43 -0.48 7.88", "O 4.04 -0.02 7.62", "Al 0.85 2.44 8.35", "S 0.79 1.64 10.42", "C 2.28 2.24 11.31", "C 2.40 1.55 12.67", "C 3.58 2.10 13.47", "C 3.73 1.45 14.84", "C 4.88 2.02 15.66", "C 5.04 1.39 17.04", "C 6.19 1.98 17.85", "C 6.35 1.36 19.24", "C 7.50 1.96 20.03", "C 7.68 1.35 21.42", "C 8.84 1.96 22.19", "N 9.04 1.27 23.48", "H 2.18 3.33 11.45", "H 3.17 2.05 10.71", "H 1.46 1.68 13.24", "H 2.53 0.46 12.51", "H 4.51 1.96 12.89", "H 3.45 3.19 13.59", "H 2.79 1.57 15.41", "H 3.87 0.35 14.72", "H 5.83 1.89 15.09", "H 4.74 3.11 15.76", "H 5.18 0.30 16.94", "H 4.09 1.52 17.61", "H 6.04 3.07 17.95", "H 7.13 1.85 17.28", "H 5.41 1.48 19.80", "H 6.50 0.27 19.14", "H 7.35 3.05 20.13", "H 8.44 1.84 19.46", "H 7.85 0.26 21.33", "H 6.75 1.47 22.00", "H 8.66 3.05 22.31", "H 9.77 1.84 21.61", "H 9.82 1.71 23.99", "H 8.21 1.40 24.07", "H 1.46 0.09 8.71"]}, "run_times": ["rev-vdW-DF2 relaxation of a molecule in VASP, with the learned potential PET-MAD-S choosing the steps, 3 runs (38 atoms): 354 to 620 s each on 32 vCPUs (AMD EPYC, Intel Xeon).", "single points of a molecule in VASP, in rev-vdW-DF2, optB88-vdW, BEEF-vdW (38 atoms): 423 s on 32 vCPUs (AMD EPYC).", "single points of a molecule in VASP, in r²SCAN+rVV10 (38 atoms): 360 s on 32 vCPUs (AMD EPYC).", "search over packings with the learned potential PET-MAD-S and D3, 12 runs (29 to 78 atoms): 110 to 567 s each on 16 vCPUs (AMD EPYC, Intel Xeon).", "rev-vdW-DF2 relaxation in VASP, with the learned potential PET-MAD-S choosing the steps, 13 runs (58 to 136 atoms): 516 to 2,086 s each on 32 vCPUs (AMD EPYC, Intel Xeon).", "rev-vdW-DF2 relaxation in VASP, with the learned potential PET-MAD-S choosing the steps, 4 runs (20 to 40 atoms): 443 to 859 s each on 16 vCPUs (AMD EPYC).", "single points in VASP, in rev-vdW-DF2, optB88-vdW, BEEF-vdW, 4 runs (58 to 136 atoms): 579 to 2,016 s each on 32 vCPUs (AMD EPYC, Intel Xeon).", "single points in VASP, in r²SCAN+rVV10, 6 runs (20 to 136 atoms): 375 to 1,965 s each on 32 vCPUs (AMD EPYC, Intel Xeon).", "single points in VASP, in rev-vdW-DF2, with spin, 3 runs (58 to 136 atoms): 347 to 760 s each on 32 vCPUs (AMD EPYC, Intel Xeon).", "single points in VASP, in rev-vdW-DF2, optB88-vdW, BEEF-vdW, 2 runs (20 to 40 atoms): 427 to 728 s each on 16 vCPUs (AMD EPYC).", "search over packings with the learned potential PET-MAD-S and D3, 7 runs (78 to 136 atoms): 553 to 1,577 s each on 32 vCPUs (AMD EPYC, Intel Xeon)."]}